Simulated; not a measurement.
{"formula": "Ta3Sb2S6", "space_group": "P6_3/mcm", "property": "orbital make-up of the electronic states", "method": {"name": "r²SCAN, with Löwdin's projections of the states", "program": "our DFT code", "known_error": "In our tests on 61 crystals, our DFT code and VASP agreed within 0.05 eV on a centre and 1 point on a share nine times in ten, but another choice of orbitals often changes a share by 10 to 60% of itself, and typically moves a centre by 0.1 eV, or by 0.3 for an early metal's d and 0.7 for a metal's p."}, "notes": ["Our DFT code projects the states on free atoms' orbitals, made orthogonal by Löwdin's method, and our own script averages over energy, so counts and shares are approximate.", "A shell's centre is the mean energy of the middle 80% of its filled states, over all its element's atoms, and its marks are the means around their 10% and 90% points. Its count includes its share of the bonds, so a formally empty shell has one too.", "Energies are from the Fermi level, and states are counted down to −17 eV. A shell may have gaps between its marks, so its centre is a mean and needn't be a level. Weight in a distant band can pull a mark far out, and the centre too.", "Densities of states are of both spins, and are converged to about 5%, except beside narrow peaks and in dips. Those at the Fermi level are averaged over about 0.1 eV, so beside a steep edge they take in its tail.", "The rest of the states lies in shells that aren't named, such as most elements' outer s, or in no orbital, as between the atoms. Most metals' empty p shells aren't projected on, so their neighbours' counts and shares take in part of that weight.", "These states are calculated without spin–orbit coupling, which would split Sb 5p and Ta 5d."], "structure": {"cell": {"a": 5.723, "c": 17.119}, "sites": [["Ta", "6g", 0.3264, 0, 0.25], ["Sb", "4d", "1/3", "2/3", 0], ["S", "4e", 0, 0, 0.1568], ["S", "8h", "1/3", "2/3", 0.1602]], "relaxed_in": "r²SCAN", "starting_structure": "a guess, made by putting other elements into another crystal's structure, and relaxing or resizing it with learned potentials"}, "values": {"filled_shells": {"Ta 5d": {"electrons_per_atom": 4.0, "centre_eV": null, "lower_mark_eV": null, "upper_mark_eV": -0.3}, "Sb 5s": {"electrons_per_atom": 1.9, "centre_eV": -8.92, "lower_mark_eV": -10.9, "upper_mark_eV": -3.5}, "Sb 5p": {"electrons_per_atom": 2.8, "centre_eV": -2.92, "lower_mark_eV": -7.7, "upper_mark_eV": -0.7}, "S 3p": {"electrons_per_atom": 4.5, "centre_eV": -3.92, "lower_mark_eV": -6.2, "upper_mark_eV": -2.0}}, "states_at_the_fermi_level_per_eV_per_atom": 0.32, "mean_states_per_eV_per_atom_in_ranges_from_the_fermi_level": {"−1.5 to 0 eV": 0.4, "−0.3 to 0 eV": 0.58, "0 to 0.3 eV": 0.23, "0 to 1.5 eV": 0.24}, "shares_at_the_fermi_level_percent": {"Ta 5d": 65, "S 3p": 17, "Sb 5p": 12, "Sb 5s": 2, "the rest": 5}, "states_at_the_fermi_level_per_eV_per_atom_of_its_element": {"Ta 5d": 0.76, "Sb 5s": 0.027, "Sb 5p": 0.21, "S 3p": 0.097}}, "ground_state": {"method": "r²SCAN", "program": "our DFT code", "energy_above_hull_meV_per_atom": 22, "magnetic_order": "none"}, "notes_on_the_results": {"notes": ["Part of Ta 5d lies far down, among the s bands, which pull its lower mark down to −9.8 eV, and can pull its centre too, which comes out at −3.26 eV, so neither is given as a value.", "Within 1.5 eV of the Fermi level the density of states, per eV and atom and averaged over about 0.1 eV, is highest (0.71) at −0.25 eV. It stays above half of that from −0.78 to −0.03 eV. Within 1.5 eV of the Fermi level it is lowest (0.071) at +0.50 eV."]}, "run_times": {"this_property": ["Our DFT code, r²SCAN single point with density of states (22 atoms, 147 k-points, 676-point k-mesh for the density of states): 34 s on 16 vCPUs (Intel Xeon)."]}}